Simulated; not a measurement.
{"series": "Adsorption of the methylaluminium chlorides on Ge(100)-(2×1), with one SH and one H on each dimer, and every SH on the same side of the row", "what_changes": "the number of Cl", "about": "These values are gathered from the members' own records, and the series may have further members that aren't given here. A pair of members is compared in the methods that have both. The methods disagree on it if two put it in opposite orders, each by more than any stated margin, and it's otherwise too close to tell if one is within that margin. Signs are counted likewise. A percentage is null where the mean size is within the margin. Agreement between methods doesn't show that they're right.", "quantities": [{"quantity": "adsorption energy, in eV", "methods_and_checks": ["Plane-wave PAW DFT, with one adsorbate in a periodic slab's cell. A learned potential proposed the poses, r²SCAN+rVV10 relaxed the best, and the other functionals took its lowest structure, which they relaxed again on metals and left as it was elsewhere, so another form may be lower in them. Each value is for the lowest structure found in which the adsorbate stays whole, counted from the clean slab and the free adsorbate, and is negative for binding. A member that reacted in every start, or in effect in its lowest structure, is missing. Reactions weren't searched for and no barrier was calculated, so a member with no remark on a lower product may be only metastable too. Members can also differ in their cell, as each one's coverage shows, and unlike surfaces in their slab's thickness and in how fully they're ended."], "members": [{"member": "AlMe3", "note": "0.8 per nm²; Al bonded to the surface's S at 2.53 Å; counted from the monomer, though its vapour can be largely dimers; the search also met a lower product of a reaction, at -0.97 eV in r²SCAN+rVV10; its class is unchecked against measurements", "r²SCAN+rVV10": -0.79, "rev-vdW-DF2": -0.69, "RPBE-D3": -0.72, "HSE06-D3": -0.87, "ωB97M-V": -0.78}, {"member": "AlMe2Cl", "note": "0.8 per nm²; Al bonded to the surface's S at 2.46 Å, hydrogen-bonded; counted from the monomer, though its vapour can be largely dimers; its class is unchecked against measurements", "r²SCAN+rVV10": -1.02, "rev-vdW-DF2": -0.93, "RPBE-D3": -0.93, "HSE06-D3": -1.13, "ωB97M-V": -0.98}, {"member": "AlCl3", "note": "0.8 per nm²; Al bonded to the surface's S at 2.37 Å, hydrogen-bonded; counted from the monomer, though its vapour can be largely dimers; its class is unchecked against measurements", "r²SCAN+rVV10": -1.34, "rev-vdW-DF2": -1.25, "RPBE-D3": -1.26, "HSE06-D3": -1.49, "ωB97M-V": -1.29}], "agreement": {"margin": 0.05, "all methods": {"on_each_member's_sign": {"agree": 3, "disagree": 0}, "on_each_pair's_order": {"agree": 3, "disagree": 0}}, "rev-vdW-DF2 against r²SCAN+rVV10": {"on_each_member's_sign": {"agree": 3, "disagree": 0}, "on_each_pair's_order": {"agree": 3, "disagree": 0}, "mean_difference": 0.0933, "mean_absolute_difference_as_percent_of_the_mean_size": 8.9, "mean_absolute_difference_in_changes_between_members_as_percent_of_their_mean_size": 1.8}, "RPBE-D3 against r²SCAN+rVV10": {"on_each_member's_sign": {"agree": 3, "disagree": 0}, "on_each_pair's_order": {"agree": 3, "disagree": 0}, "mean_difference": 0.08, "mean_absolute_difference_as_percent_of_the_mean_size": 7.6, "mean_absolute_difference_in_changes_between_members_as_percent_of_their_mean_size": 3.6}, "HSE06-D3 against r²SCAN+rVV10": {"on_each_member's_sign": {"agree": 3, "disagree": 0}, "on_each_pair's_order": {"agree": 3, "disagree": 0}, "mean_difference": -0.113, "mean_absolute_difference_as_percent_of_the_mean_size": 10.8, "mean_absolute_difference_in_changes_between_members_as_percent_of_their_mean_size": 12.7}, "ωB97M-V against r²SCAN+rVV10": {"on_each_member's_sign": {"agree": 3, "disagree": 0}, "on_each_pair's_order": {"agree": 3, "disagree": 0}, "mean_difference": 0.0333, "mean_absolute_difference_as_percent_of_the_mean_size": 3.2, "mean_absolute_difference_in_changes_between_members_as_percent_of_their_mean_size": 7.3}}}]}